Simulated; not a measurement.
{"material": "P2₁/c Ba₂Bi₂O₅(10-1) on P4mm PbTiO₃(100)", "family": "junctions of semiconductors and insulators", "design": {"substrate": "PbTiO3", "film": "Ba2Bi2O5", "fit": 1}, "method": "One abrupt interface between two stoichiometric slabs in vacuum, at 0 K, with the film strained to the substrate. Indices are on the axes of each space group's standard setting. Each crystal was relaxed beforehand in r²SCAN+rVV10 in VASP. The learned potential PET-MAD ranked its faces and endings, and with D3 chose the arrangement, and but for magnetic metals and some other magnets set the film's thinning and inner displacements and each slab's far face, which DFT holds as they are. r²SCAN+rVV10 in our DFT code (PAW, 480 eV, dipole correction) relaxed up to 6 Å on each side of the interface, and the same atoms of each slab alone, for up to three pairs of endings. The values are those of the pair with the highest work of separation less the cost of its two cuts, which is the potential's less what the bare slabs gain in DFT. Band edges are those of the unstrained bulk crystals in HSE06, plus any spin–orbit shift from r²SCAN in VASP, lined up by the atoms' potentials in each slab's middle, and followed to the interface along any field there.", "check_against_measurements": {"summary": "The valence offsets were compared with published measurements on 103 pairs, whatever face was measured, and the conduction offsets on 40, many of them derived from measured gaps. They were 0.91 and 0.93 eV off (root mean square). Half of the valence offsets were within 0.38 eV, but 19 missed by over 1 eV, and the worst by 3.9 eV. Sorted afterwards, those with a face that is said to be made neutral by a partly filled plane, or with a warning of a field, did no better than predicting no change, and those with a gap of over 6 eV were about 1.2 eV off. The work and the dipole are unchecked. About a fifth of the library was added after this comparison: most of its magnets, ordered alloys and semimetals, every crystal of over 24 atoms, and those with Pr, Nd or a noble gas.", "properties": {"valence offset": {"bar": "missed, with a mean error in a change of 0.92 eV, against a bar of 0.35 and 1.76 for predicting no change", "least_change_taken_as_resolved": "0.95 eV"}, "conduction offset": {"bar": "missed, with a mean error in a change of 0.70 eV, against a bar of 0.35 and 1.42 for predicting no change", "least_change_taken_as_resolved": "0.95 eV"}}}, "warnings": ["Nothing tests how far the two crystals would react in time, or whether this interface could be grown. Other faces, endings or oxygen contents can give very different values."], "caution": "Some of these results are doubtful; see the notes after them.", "substrate": {"formula": "PbTiO3", "space_group": "P4mm", "lattice_lengths_A": [3.895, 3.895, 4.133], "face": "(100)", "cells_in_the_ending": 1, "outer_planes_before_relaxing": "TiO₂, PbO at 1.9 Å", "on_the_relaxed_bare_face": "each element's outermost atom lies at a depth of 0.0 Å for O, 0.2 Å for Ti and 1.7 Å for Pb", "hse06_gap_eV": 2.86, "r2scan_rvv10_gap_without_spin_orbit_coupling_eV": 2.0, "spin_orbit_coupling_included": true, "bare_ionisation_energy_eV": 6.2, "bare_electron_affinity_eV": 3.35}, "film": {"formula": "Ba2Bi2O5", "space_group": "P2_1/c", "lattice_lengths_A": [7.339, 7.543, 6.07], "face": "(10-1)", "cells_in_the_ending": 1, "outer_planes_before_relaxing": "BaBiO, O at 0.4 Å, O at 0.8 Å, BiO at 1.2 Å", "on_the_relaxed_bare_face": "each element's outermost atom lies at a depth of 0.0 Å for Ba, 0.1 Å for O and 0.2 Å for Bi", "note": "The lattice lengths are the unstrained crystal's, and the bare levels the strained film's.", "hse06_gap_eV": 2.73, "r2scan_rvv10_gap_without_spin_orbit_coupling_eV": 2.18, "spin_orbit_coupling_included": true, "bare_ionisation_energy_eV": 4.52, "bare_electron_affinity_eV": 1.79}, "fit": "1 cell of Ba₂Bi₂O₅(10-1) on 4 of PbTiO₃(100), with [010] along [010], in 64.4 Å² and 172 atoms; the film is strained by +3.3% and −4.1% in the plane and +0.5% along its normal", "values": {"valence_offset_eV": -0.26, "conduction_offset_eV": -0.39, "work_of_separation_J_per_m2": 1.33, "shortest_distance_across_A": 1.84, "interface_dipole_eV": -1.95, "alignment": "staggered (type II), with the lower conduction edge in Ba₂Bi₂O₅ and the higher valence edge in PbTiO₃"}, "standard_errors": {}, "definitions": {"valence_offset_eV": "The film's valence edge less the substrate's.", "conduction_offset_eV": "The film's conduction edge less the substrate's.", "work_of_separation_J_per_m2": "The energy to part the interface into two relaxed slabs, with the film still strained.", "shortest_distance_across_A": "The shortest distance between an atom of the substrate and one of the film.", "interface_dipole_eV": "How far joining raises the film's levels against the substrate's, from where a common vacuum level puts them."}, "search": ["the learned potential PET-MAD, with D3's dispersion, relaxed 32 placings of 2 pairs of endings, and has a work of separation of 1.38 J/m² for this one", "PbTiO₃ ends, before relaxing and in one cell of its face, in TiO₂, PbO at 1.9 Å", "Ba₂Bi₂O₅ ends, before relaxing and in one cell of its face, in BaBiO, O at 0.4 Å, O at 0.8 Å, BiO at 1.2 Å"], "other_endings": ["in the same DFT with PbTiO₃ ending in PbO, TiO₂ at 1.9 Å, which ranks 0.72 J/m² behind: valence offset −0.45 eV, conduction offset −0.58 eV, dipole −1.11 eV and work of separation 0.62 J/m², with a bare ionisation energy of 5.18 eV for PbTiO₃ and O–Pb nearest across (its joined cell's furthest atom, of Pb, moved 0.71 Å)"], "bonding": "shortest distance across 1.84 Å (O–Ti, the film's atom first); contacts within 1.17 times their covalent radii and 0.7 Å of both atoms' shortest: O–Ti 4.7 per nm² at 1.84–1.96 Å, Bi–O 1.6 per nm² at 2.26 Å, Ba–O 10.9 per nm² at 2.64–3.28 Å, Bi–Ti 1.6 per nm² at 3.43 Å", "structure": {"cell_A": [[7.791, 0.0, 0.0], [0.0, 8.266, 0.0], [0.0, 0.0, 51.84]], "symbols": "Pb O Ti O O Pb O Ti O O Pb O Ti O O Pb O Ti O O Pb O Ti O O Pb O Ti O O Pb O Ti O O Pb O Ti O O Pb O Ti O O Pb O Ti O O Pb O Ti O O Pb O Ti O O Pb O Ti O O Pb O Ti O O Pb O Ti O O Pb O Ti O O Pb O Ti O O Pb O Ti O O Pb O Ti O O Pb O Ti O O O Ba Bi O O O Bi Ba O O Ba Bi O O O Bi Ba O O Ba Bi O O O Bi Ba O O Ba Bi O O O Bi Ba O O Ba Bi O O O Bi Ba O O Ba Bi O O O Bi Ba O O Ba Bi O O O Bi Ba O O Ba Bi O O O Bi Ba O", "substrate_atoms": 100, "positions_from_the_learned_potential_A": [[0.01, 8.09, 6.61], [1.95, 2.58, 6.6], [1.95, 2.21, 8.45], [1.94, 0.44, 8.46], [7.79, 2.58, 8.48], [0.01, 8.25, 10.47], [1.94, 2.56, 10.45], [1.95, 2.23, 12.38], [1.95, 0.44, 12.38], [0.0, 2.54, 12.38], [0.0, 0.02, 14.33], [1.95, 2.54, 14.33], [1.95, 2.23, 16.28], [1.95, 0.44, 16.28], [0.0, 2.54, 16.28], [0.0, 0.02, 18.23], [1.95, 2.54, 18.23], [1.95, 2.24, 20.13], [1.96, 0.46, 20.16], [0.01, 2.54, 20.17], [0.04, 0.03, 22.06], [2.0, 2.5, 22.1], [1.99, 2.39, 23.9], [2.05, 0.65, 24.34], [7.79, 2.43, 24.05], [0.01, 3.96, 6.61], [1.95, 6.71, 6.6], [1.95, 6.35, 8.45], [1.94, 4.57, 8.46], [7.79, 6.71, 8.48], [0.01, 4.12, 10.47], [1.94, 6.69, 10.45], [1.95, 6.36, 12.38], [1.95, 4.58, 12.38], [0.0, 6.68, 12.38], [0.0, 4.15, 14.33], [1.95, 6.68, 14.33], [1.95, 6.36, 16.28], [1.95, 4.58, 16.28], [0.0, 6.68, 16.28], [0.0, 4.15, 18.23], [1.95, 6.68, 18.23], [1.96, 6.33, 20.23], [1.95, 4.57, 20.16], [0.0, 6.69, 20.2], [7.67, 4.14, 22.25], [2.01, 6.64, 22.18], [1.95, 6.22, 24.24], [1.86, 4.46, 24.25], [0.04, 6.82, 23.93], [3.9, 8.09, 6.61], [5.84, 2.58, 6.6], [5.85, 2.21, 8.45], [5.84, 0.44, 8.46], [3.89, 2.58, 8.48], [3.9, 8.25, 10.47], [5.84, 2.56, 10.45], [5.84, 2.23, 12.38], [5.84, 0.44, 12.38], [3.9, 2.54, 12.38], [3.9, 0.02, 14.33], [5.84, 2.54, 14.33], [5.84, 2.23, 16.28], [5.84, 0.44, 16.28], [3.9, 2.54, 16.28], [3.9, 0.02, 18.23], [5.84, 2.54, 18.23], [5.84, 2.23, 20.19], [5.83, 0.45, 20.19], [3.89, 2.56, 20.14], [3.86, 0.0, 22.13], [5.81, 2.6, 22.09], [5.85, 2.16, 24.21], [5.75, 0.38, 23.88], [3.89, 2.64, 24.16], [3.9, 3.96, 6.61], [5.84, 6.71, 6.6], [5.85, 6.35, 8.45], [5.84, 4.57, 8.46], [3.89, 6.71, 8.48], [3.9, 4.12, 10.47], [5.84, 6.69, 10.45], [5.84, 6.36, 12.38], [5.84, 4.58, 12.38], [3.9, 6.68, 12.38], [3.9, 4.15, 14.33], [5.84, 6.68, 14.33], [5.84, 6.36, 16.28], [5.84, 4.58, 16.28], [3.9, 6.68, 16.28], [3.9, 4.15, 18.23], [5.84, 6.68, 18.23], [5.83, 6.37, 20.16], [5.84, 4.6, 20.16], [3.89, 6.69, 20.14], [4.02, 4.17, 22.18], [5.77, 6.66, 22.09], [5.83, 6.42, 24.0], [5.93, 4.63, 24.0], [3.87, 6.52, 24.26], [2.42, 7.57, 45.1], [1.66, 1.77, 45.24], [3.47, 5.8, 44.98], [4.01, 2.06, 44.71], [1.33, 4.41, 44.6], [5.29, 6.5, 44.11], [5.67, 3.05, 44.1], [0.07, 6.82, 43.93], [7.01, 1.44, 43.91], [3.04, 5.74, 42.82], [4.12, 0.18, 42.86], [1.82, 4.05, 42.52], [1.5, 0.36, 42.38], [5.01, 2.85, 42.09], [0.23, 5.16, 41.77], [7.72, 1.45, 41.6], [5.45, 5.43, 41.34], [6.55, 8.02, 41.29], [2.69, 4.3, 40.26], [1.57, 6.93, 40.21], [3.84, 2.58, 39.98], [4.16, 7.15, 39.82], [0.91, 1.24, 39.5], [5.46, 3.6, 39.17], [5.78, 8.16, 39.02], [0.26, 3.81, 38.78], [6.92, 6.44, 38.72], [3.03, 2.7, 37.71], [4.15, 5.34, 37.66], [1.89, 0.99, 37.43], [1.56, 5.55, 37.27], [4.81, 7.91, 36.94], [0.26, 2.0, 36.62], [7.73, 6.57, 36.46], [5.47, 2.22, 36.23], [6.59, 4.85, 36.17], [2.69, 1.11, 35.16], [1.57, 3.75, 35.11], [3.84, 7.66, 34.87], [4.16, 3.96, 34.72], [0.91, 6.32, 34.39], [5.46, 0.42, 34.07], [5.78, 4.98, 33.91], [0.26, 0.62, 33.68], [6.92, 3.26, 33.62], [3.03, 7.78, 32.6], [4.15, 2.15, 32.55], [1.89, 6.07, 32.32], [1.56, 2.36, 32.16], [4.81, 4.73, 31.84], [0.26, 7.08, 31.52], [7.73, 3.38, 31.36], [5.44, 7.23, 30.91], [6.53, 1.67, 30.95], [2.69, 6.18, 30.13], [1.83, 0.54, 30.08], [3.79, 4.43, 29.79], [4.36, 0.68, 29.03], [0.91, 2.89, 29.31], [5.44, 5.39, 29.0], [6.14, 1.78, 28.72], [0.38, 5.92, 28.48], [7.47, 0.21, 28.26], [2.72, 4.47, 27.72], [3.92, 0.06, 26.25], [1.37, 2.97, 27.23], [1.61, 6.81, 26.04], [5.75, 1.97, 26.02], [7.54, 4.1, 26.98], [7.76, 8.23, 25.74], [5.03, 4.49, 26.48], [6.08, 6.85, 25.9]], "relaxed_positions_A": [[0.01, 8.09, 6.61], [1.95, 2.58, 6.6], [1.95, 2.21, 8.45], [1.94, 0.44, 8.46], [7.79, 2.58, 8.48], [0.01, 8.25, 10.47], [1.94, 2.56, 10.45], [1.95, 2.23, 12.38], [1.95, 0.44, 12.38], [0.0, 2.54, 12.38], [0.0, 0.02, 14.33], [1.95, 2.54, 14.33], [1.95, 2.23, 16.28], [1.95, 0.44, 16.28], [0.0, 2.54, 16.28], [0.0, 0.02, 18.23], [1.95, 2.54, 18.23], [1.95, 2.25, 20.12], [1.96, 0.46, 20.17], [0.01, 2.53, 20.18], [0.03, 0.04, 22.04], [2.0, 2.5, 22.1], [1.99, 2.39, 23.9], [2.03, 0.65, 24.35], [7.79, 2.42, 24.06], [0.01, 3.96, 6.61], [1.95, 6.71, 6.6], [1.95, 6.35, 8.45], [1.94, 4.57, 8.46], [7.79, 6.71, 8.48], [0.01, 4.12, 10.47], [1.94, 6.69, 10.45], [1.95, 6.36, 12.38], [1.95, 4.58, 12.38], [0.0, 6.68, 12.38], [0.0, 4.15, 14.33], [1.95, 6.68, 14.33], [1.95, 6.36, 16.28], [1.95, 4.58, 16.28], [0.0, 6.68, 16.28], [0.0, 4.15, 18.23], [1.95, 6.68, 18.23], [1.96, 6.33, 20.22], [1.95, 4.57, 20.16], [0.0, 6.69, 20.21], [7.67, 4.13, 22.23], [2.02, 6.64, 22.18], [1.96, 6.22, 24.23], [1.86, 4.45, 24.27], [0.03, 6.82, 23.92], [3.9, 8.09, 6.61], [5.84, 2.58, 6.6], [5.85, 2.21, 8.45], [5.84, 0.44, 8.46], [3.89, 2.58, 8.48], [3.9, 8.25, 10.47], [5.84, 2.56, 10.45], [5.84, 2.23, 12.38], [5.84, 0.44, 12.38], [3.9, 2.54, 12.38], [3.9, 0.02, 14.33], [5.84, 2.54, 14.33], [5.84, 2.23, 16.28], [5.84, 0.44, 16.28], [3.9, 2.54, 16.28], [3.9, 0.02, 18.23], [5.84, 2.54, 18.23], [5.84, 2.23, 20.19], [5.83, 0.45, 20.19], [3.89, 2.55, 20.15], [3.85, 0.0, 22.11], [5.81, 2.59, 22.1], [5.86, 2.16, 24.21], [5.77, 0.39, 23.91], [3.89, 2.62, 24.17], [3.9, 3.96, 6.61], [5.84, 6.71, 6.6], [5.85, 6.35, 8.45], [5.84, 4.57, 8.46], [3.89, 6.71, 8.48], [3.9, 4.12, 10.47], [5.84, 6.69, 10.45], [5.84, 6.36, 12.38], [5.84, 4.58, 12.38], [3.9, 6.68, 12.38], [3.9, 4.15, 14.33], [5.84, 6.68, 14.33], [5.84, 6.36, 16.28], [5.84, 4.58, 16.28], [3.9, 6.68, 16.28], [3.9, 4.15, 18.23], [5.84, 6.68, 18.23], [5.84, 6.37, 20.15], [5.84, 4.59, 20.17], [3.89, 6.68, 20.15], [4.02, 4.17, 22.17], [5.77, 6.66, 22.09], [5.84, 6.41, 24.0], [5.92, 4.63, 24.0], [3.87, 6.52, 24.27], [2.41, 7.61, 45.08], [1.65, 1.81, 45.22], [3.46, 5.85, 44.96], [4.0, 2.1, 44.69], [1.32, 4.46, 44.57], [5.28, 6.54, 44.09], [5.66, 3.1, 44.07], [0.06, 6.87, 43.91], [7.0, 1.48, 43.88], [3.03, 5.78, 42.8], [4.11, 0.22, 42.84], [1.81, 4.1, 42.5], [1.49, 0.4, 42.36], [5.0, 2.89, 42.07], [0.22, 5.21, 41.75], [7.71, 1.49, 41.58], [5.44, 5.47, 41.32], [6.54, 8.06, 41.26], [2.68, 4.34, 40.24], [1.56, 6.98, 40.19], [3.83, 2.63, 39.96], [4.15, 7.19, 39.8], [0.9, 1.28, 39.47], [5.45, 3.65, 39.15], [5.77, 8.21, 38.99], [0.25, 3.85, 38.76], [6.91, 6.48, 38.7], [3.02, 2.75, 37.69], [4.14, 5.38, 37.63], [1.88, 1.03, 37.41], [1.55, 5.59, 37.24], [4.8, 7.96, 36.92], [0.26, 2.05, 36.6], [7.72, 6.61, 36.44], [5.46, 2.26, 36.21], [6.58, 4.89, 36.15], [2.68, 1.15, 35.13], [1.56, 3.79, 35.09], [3.83, 7.71, 34.85], [4.15, 4.0, 34.7], [0.9, 6.36, 34.37], [5.45, 0.46, 34.05], [5.77, 5.02, 33.89], [0.25, 0.67, 33.66], [6.91, 3.3, 33.6], [3.02, 7.83, 32.58], [4.14, 2.2, 32.53], [1.88, 6.11, 32.3], [1.55, 2.41, 32.14], [4.8, 4.77, 31.82], [0.26, 7.13, 31.49], [7.72, 3.43, 31.34], [5.44, 7.27, 30.87], [6.52, 1.73, 30.95], [2.67, 6.21, 30.12], [1.82, 0.58, 30.05], [3.77, 4.45, 29.78], [4.35, 0.73, 29.03], [0.88, 2.92, 29.3], [5.41, 5.41, 28.99], [6.13, 1.82, 28.69], [0.35, 5.96, 28.45], [7.45, 0.24, 28.29], [2.7, 4.5, 27.72], [3.93, 0.07, 26.23], [1.36, 3.01, 27.22], [1.61, 6.81, 26.04], [5.74, 1.99, 26.04], [7.54, 4.13, 26.95], [7.76, 8.24, 25.68], [5.0, 4.5, 26.47], [6.09, 6.84, 25.9]], "largest_force_eV_per_A": 0.063}, "notes_on_the_results": {"warnings": ["The joined cell has rearranged, moving an atom of Ba in Ba₂Bi₂O₅ by 1.6 Å, and another search could end elsewhere."]}, "run_times": ["structure search with the learned potential PET-MAD and D3 (172 atoms): 525 s on 16 vCPUs (AMD EPYC).", "r²SCAN+rVV10 potentials and edges of a bulk crystal in our DFT code, 2 runs (5 to 18 atoms): 4 to 12 s each on 16 vCPUs (AMD EPYC, Intel Xeon).", "HSE06 band edges of a bulk crystal in our DFT code (5 atoms): 10 s on 16 vCPUs (AMD EPYC).", "HSE06 band edges of a bulk crystal in our DFT code (18 atoms): 12 s on 60 vCPUs (AMD EPYC).", "r²SCAN+rVV10 relaxation of a slab in our DFT code, 5 runs (72 to 172 atoms): 45 to 678 s each on 16 vCPUs (AMD EPYC, Intel Xeon).", "r²SCAN+rVV10 single point of a slab in our DFT code, 5 runs (72 to 172 atoms): 62 to 618 s each on 16 vCPUs (AMD EPYC, Intel Xeon)."]}